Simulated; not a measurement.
{"material": "P2₁3 CoSi(100) on Cm B₄C(010)", "family": "metals on semiconductors and insulators", "design": {"substrate": "B4C", "film": "CoSi", "fit": 1}, "method": "One abrupt interface between two stoichiometric slabs in vacuum, at 0 K, with the film strained to the substrate. Indices are on the axes of each space group's standard setting. Each crystal was relaxed beforehand in r²SCAN+rVV10 in VASP. The learned potential PET-MAD ranked its faces and endings, and with D3 chose the arrangement, and but for magnetic metals and some other magnets set the film's thinning and inner displacements and each slab's far face, which DFT holds as they are. r²SCAN+rVV10 in our DFT code (PAW, 480 eV, dipole correction) relaxed up to 6 Å on each side of the interface, and the same atoms of each slab alone, for up to three pairs of endings. The values are those of the pair with the highest work of separation less the cost of its two cuts, which is the potential's less what the bare slabs gain in DFT. Band edges are those of the unstrained bulk crystals in HSE06, plus any spin–orbit shift from r²SCAN in VASP, lined up by the atoms' potentials in each slab's middle, and followed to the interface along any field there.", "check_against_measurements": {"summary": "The barriers were compared with published measurements on 249 pairs, whatever face was measured and with a pair's two barriers related by its measured gap, and were 0.45 eV off for electrons and 0.53 for holes (root mean square), with the largest misses on wide gaps. Their differences between two substrates under one metal beat predicting none, though for electrons only narrowly without the gaps of over 5 eV, but those between two metals on one substrate didn't: they were 0.44 eV off against 0.38, though 70% of those measured at 0.2 eV or more had the right sign. The works were compared with those of 62 pairs, mostly from liquid drops on ceramics or glass and then raised by 28% (the median by which the solid metals' calculated surface energies exceed their liquids' measured surface tensions), and were 0.76 J/m² too high on average, most of all on nitrides, SiC and diamond, and their differences were worse than predicting none (1.04 against 0.54 J/m²). The dipole is unchecked. Where two metals' barriers were calculated to differ by 0.65 eV or more, the measured difference was typically a third of that, so a ranking of metals is the calculation's, and may not hold in real contacts. The 25 electron barriers that were calculated at 0.6 eV or less, with 1.5 eV or more for holes, were 0.5 eV too low on average. About a fifth of the library was added after this comparison: most of its magnets, ordered alloys and semimetals, every crystal of over 24 atoms, and those with Pr, Nd or a noble gas. Eleven electron barriers with those metals, seven of them Cr's, were then 0.77 eV off, or 0.43 without Cr on BN, which was 2.2 eV too low. Three more were stopped unfinished.", "properties": {"electron barrier": {"bar": "missed, with an error in a change of substrate of 0.63 eV, against a bar of 0.40 and 1.31 for predicting no change", "least_change_taken_as_resolved": "0.65 eV"}, "hole barrier": {"bar": "missed, with an error in a change of substrate of 0.80 eV, against a bar of 0.40 and 1.71 for predicting no change", "least_change_taken_as_resolved": "0.8 eV"}}, "failed": {"a barrier's change between two metals on one substrate": "an error of 0.44 eV, against a bar of 0.40 and 0.38 for predicting no change", "work of separation": "an error in a change of 1.04 J/m², against a bar of 0.45 and 0.54 for predicting no change"}}, "known_limit": "Against measurements of liquid metals on crystals with a gap, this method's works of separation did worse than predicting no change. They are those of ideal, clean faces, and can be many times the measured ones, above all on diamond, SiC and nitrides.", "warnings": ["B₄C is a small ordered cell, which stands for a crystal whose mixed atoms are usually disordered. Its gap and band edges may differ from a random one's by a few tenths of an eV.", "Real boron carbide's gap is much narrower than any ordered cell's.", "Nothing tests how far the two crystals would react in time, or whether this interface could be grown. Other faces, endings or oxygen contents can give very different values."], "caution": "Some of these results are doubtful; see the notes after them.", "substrate": {"formula": "B4C", "space_group": "Cm", "lattice_lengths_A": [8.747, 5.592, 5.041], "face": "(010)", "cells_in_the_ending": 1, "outer_planes_before_relaxing": "B₂, B₂ at 0.5 Å, B₄C₃ at 1.4 Å, B₂ at 2.3 Å", "on_the_relaxed_bare_face": "each element's outermost atom lies at a depth of 0.0 Å for B and 1.3 Å for C", "hse06_gap_eV": 3.78, "r2scan_rvv10_gap_without_spin_orbit_coupling_eV": 3.19, "spin_orbit_coupling_included": false, "bare_ionisation_energy_eV": 6.18, "bare_electron_affinity_eV": 2.39}, "film": {"formula": "CoSi", "space_group": "P2_13", "lattice_lengths_A": [4.376, 4.376, 4.376], "face": "(100)", "cells_in_the_ending": 1, "outer_planes_before_relaxing": "CoSi, CoSi at 0.9 Å, CoSi at 2.2 Å", "on_the_relaxed_bare_face": "each element's outermost atom lies at a depth of 0.0 Å for Si and 0.0 Å for Co", "note": "The lattice lengths are the unstrained crystal's, and the bare levels the strained film's.", "bare_work_function_eV": 4.56}, "fit": "4 cells of CoSi(100) on 2 of B₄C(010), with [001] along [100], in 77.3 Å² and 276 atoms; the film is strained by +3.3% and −2.3% in the plane and −0.1% along its normal", "values": {"electron_barrier_eV": 2.4, "hole_barrier_eV": 1.38, "work_of_separation_J_per_m2": 3.11, "shortest_distance_across_A": 1.81, "interface_dipole_eV": -0.23}, "standard_errors": {}, "definitions": {"electron_barrier_eV": "The substrate's conduction edge less the Fermi level.", "hole_barrier_eV": "The Fermi level less the substrate's valence edge.", "work_of_separation_J_per_m2": "The energy to part the interface into two relaxed slabs, with the film still strained.", "shortest_distance_across_A": "The shortest distance between an atom of the substrate and one of the film.", "interface_dipole_eV": "How far joining raises the film's levels against the substrate's, from where a common vacuum level puts them."}, "search": ["the learned potential PET-MAD, with D3's dispersion, relaxed 32 placings of 2 pairs of endings, and has a work of separation of 3.39 J/m² for this one", "B₄C ends, before relaxing and in one cell of its face, in B₂, B₂ at 0.5 Å, B₄C₃ at 1.4 Å, B₂ at 2.3 Å", "CoSi ends, before relaxing and in one cell of its face, in CoSi, CoSi at 0.9 Å, CoSi at 2.2 Å", "CoSi is chiral, and the search may have laid it in either hand"], "other_endings": ["in the same DFT with B₄C ending in B, B₂ at 0.5 Å, B at 1.0 Å, B₄C₃ at 1.9 Å (the cut goes through a plane of B₂, and leaves it partly filled, with B), which ranks 0.71 J/m² behind: electron barrier 2.56 eV, hole barrier 1.22 eV, dipole −0.34 eV and work of separation 2.06 J/m², with a bare ionisation energy of 6.12 eV for B₄C and Co–B nearest across (its joined cell's furthest atom, of Si, moved 1.88 Å; less sure, for states deep in a bare slab's gap, a rearranged joined cell and the start of a reaction or of mixing)"], "bonding": "shortest distance across 1.81 Å (Co–B, the film's atom first); contacts within 1.17 times their covalent radii and 0.7 Å of both atoms' shortest: Co–B 15.5 per nm² at 1.81–2.42 Å, Si–C 1.3 per nm² at 1.99 Å, Si–B 2.6 per nm² at 2.01–2.09 Å", "structure": {"cell_A": [[-4.211, 7.666, 0.0], [-5.872, -7.666, 0.0], [0.0, 0.0, 43.2]], "symbols": "B B B B B B B B C C C B B B B B B B B B B B B C C C B B B B B B B B B B B B C C C B B B B B B B B B B B B C C C B B B B B B B B B B B B C C C B B B B B B B B B B B B C C C B B B B B B B B B B B B C C C B B B B B B B B B B B B C C C B B B B B B B B B B B B C C C B B B B B B B B B B B B C C C B B B B B B B B B B B B C C C B B B B B B B B B B B B C C C B B B B Co Si Si Co Co Si Si Co Co Si Si Co Co Si Si Co Co Si Si Co Co Si Si Co Co Si Si Co Co Si Si Co Co Si Si Co Co Si Si Co Co Si Si Co Co Si Si Co Co Si Si Co Co Si Si Co Co Si Si Co Co Si Si Co Co Si Si Co Co Si Si Co Co Si Si Co Co Si Si Co Co Si Si Co Co Si Si Co Co Si Si Co Co Si Si Co", "substrate_atoms": 180, "positions_from_the_learned_potential_A": [[-7.91, -2.79, 6.88], [-6.5, -1.96, 6.88], [-6.5, -3.5, 7.41], [-7.9, -1.26, 7.42], [-2.15, 3.76, 8.19], [-5.41, -2.39, 8.2], [-6.35, -0.84, 8.17], [-1.74, 1.48, 7.94], [-2.98, 5.3, 8.22], [-0.73, 0.56, 8.3], [-2.77, 2.39, 8.29], [-7.94, -1.08, 9.13], [-6.45, -3.66, 9.13], [-5.83, -6.65, 9.55], [-3.51, 1.91, 9.55], [-6.44, -1.91, 9.62], [-7.95, -2.82, 9.63], [-3.52, 0.2, 10.1], [-5.84, -4.94, 10.1], [-5.05, 0.01, 10.99], [-2.5, 1.41, 10.99], [-3.47, 2.93, 10.99], [-3.87, 5.32, 11.04], [-0.86, 1.5, 11.0], [-2.79, 4.38, 11.0], [-5.77, -1.41, 10.99], [-5.84, -4.93, 11.89], [-3.51, 0.19, 11.9], [-7.94, -2.82, 12.35], [-6.44, -1.91, 12.37], [-3.51, 1.92, 12.41], [-5.83, -6.65, 12.43], [-6.45, -3.64, 12.88], [-7.95, -1.1, 12.89], [-2.11, 3.83, 13.79], [-5.44, -2.41, 13.79], [-6.41, -0.89, 13.79], [-1.78, 1.49, 13.79], [-2.96, 5.34, 13.79], [-0.69, 0.56, 13.79], [-2.85, 2.44, 13.79], [-7.95, -1.1, 14.69], [-6.45, -3.64, 14.7], [-5.83, -6.65, 15.15], [-3.51, 1.92, 15.16], [-6.44, -1.91, 15.21], [-7.94, -2.82, 15.22], [-3.51, 0.19, 15.68], [-5.84, -4.93, 15.68], [-5.04, -0.0, 16.58], [-2.51, 1.42, 16.58], [-3.47, 2.94, 16.58], [-3.89, 5.32, 16.58], [-0.86, 1.51, 16.58], [-2.8, 4.39, 16.58], [-5.78, -1.4, 16.58], [-5.84, -4.93, 17.48], [-3.51, 0.19, 17.49], [-7.94, -2.82, 17.94], [-6.44, -1.91, 17.96], [-3.51, 1.92, 18.01], [-5.83, -6.65, 18.02], [-6.45, -3.64, 18.47], [-7.95, -1.1, 18.48], [-2.12, 3.86, 19.41], [-5.44, -2.41, 19.41], [-6.4, -0.92, 19.41], [-1.78, 1.49, 19.31], [-2.96, 5.33, 19.41], [-0.71, 0.55, 19.34], [-2.85, 2.44, 19.38], [-7.92, -1.12, 20.3], [-6.47, -3.62, 20.29], [-5.88, -6.61, 20.67], [-3.53, 1.92, 20.72], [-6.39, -1.95, 20.92], [-7.92, -2.82, 20.91], [-3.53, 0.18, 21.23], [-5.89, -4.89, 21.22], [-5.06, -0.05, 22.12], [-2.54, 1.41, 22.13], [-3.49, 2.91, 22.15], [-3.87, 5.29, 22.51], [-0.93, 1.53, 22.07], [-2.79, 4.34, 22.27], [-5.6, -1.49, 22.26], [-5.96, -4.87, 23.01], [-3.53, 0.14, 23.04], [-3.52, 1.86, 23.59], [-5.96, -6.61, 23.4], [-2.87, -2.79, 6.88], [-5.67, 5.7, 6.88], [-5.67, 4.17, 7.41], [-2.86, -1.26, 7.42], [-7.19, 3.76, 8.19], [-4.58, 5.27, 8.2], [-1.31, -0.84, 8.17], [-6.78, 1.48, 7.94], [-3.81, -2.36, 8.22], [-5.77, 0.56, 8.3], [-7.81, 2.39, 8.29], [-2.9, -1.08, 9.13], [-5.62, 4.01, 9.13], [-5.0, 1.02, 9.55], [-8.55, 1.91, 9.55], [-5.61, 5.76, 9.62], [-2.91, -2.82, 9.63], [-8.56, 0.2, 10.1], [-5.0, 2.72, 10.1], [-5.88, -7.66, 10.99], [-7.54, 1.41, 10.99], [-4.3, -4.74, 10.99], [-4.7, -2.35, 11.04], [-5.9, 1.5, 11.0], [-3.62, -3.28, 11.0], [-4.94, 6.26, 10.99], [-5.01, 2.73, 11.89], [-8.55, 0.19, 11.9], [-2.9, -2.82, 12.35], [-5.61, 5.76, 12.37], [-8.55, 1.92, 12.41], [-5.0, 1.02, 12.43], [-5.62, 4.02, 12.88], [-2.91, -1.1, 12.89], [-7.15, 3.83, 13.79], [-4.61, 5.25, 13.79], [-1.37, -0.89, 13.79], [-6.82, 1.49, 13.79], [-3.79, -2.33, 13.79], [-5.73, 0.56, 13.79], [-7.89, 2.44, 13.79], [-2.91, -1.1, 14.69], [-5.62, 4.02, 14.7], [-5.0, 1.02, 15.15], [-8.55, 1.92, 15.16], [-5.61, 5.76, 15.21], [-2.9, -2.82, 15.22], [-8.55, 0.19, 15.68], [-5.01, 2.73, 15.68], [-4.21, 7.66, 16.58], [-7.55, 1.42, 16.58], [-4.3, -4.73, 16.58], [-4.72, -2.35, 16.58], [-5.9, 1.51, 16.58], [-3.63, -3.28, 16.58], [-4.95, 6.27, 16.58], [-5.01, 2.73, 17.48], [-8.55, 0.19, 17.49], [-2.9, -2.82, 17.94], [-5.61, 5.76, 17.96], [-8.55, 1.92, 18.01], [-5.0, 1.02, 18.02], [-5.62, 4.02, 18.47], [-2.91, -1.1, 18.48], [-2.94, -3.83, 19.35], [-4.61, 5.25, 19.38], [-1.37, -0.9, 19.37], [-6.82, 1.47, 19.32], [-3.8, -2.34, 19.37], [-5.74, 0.54, 19.35], [-7.88, 2.44, 19.36], [-2.9, -1.1, 20.26], [-5.63, 4.02, 20.26], [-5.03, 1.0, 20.7], [-4.38, -5.71, 20.7], [-5.61, 5.74, 20.81], [-2.9, -2.82, 20.78], [-8.58, 0.19, 21.19], [-5.03, 2.74, 21.23], [-0.03, -0.02, 22.05], [-7.59, 1.44, 22.07], [-4.35, -4.63, 22.12], [-4.21, -2.08, 22.81], [-5.96, 1.46, 22.07], [-3.69, -3.24, 22.02], [-4.83, 6.24, 22.04], [-5.06, 2.63, 22.93], [-8.64, 0.3, 22.92], [-4.4, -5.74, 23.42], [-5.16, 0.98, 23.51], [-7.04, 3.95, 36.26], [-5.2, -3.96, 36.32], [-3.86, -1.79, 35.68], [-8.39, 1.82, 35.45], [-4.41, -3.5, 34.17], [-6.03, -5.25, 34.19], [-7.58, 2.18, 33.38], [-7.01, -3.37, 33.29], [-7.03, 3.92, 32.04], [-5.18, -3.92, 32.01], [-3.86, -1.76, 31.2], [-8.41, 1.85, 31.14], [-4.39, -3.51, 29.87], [-6.03, -5.25, 29.83], [-7.58, 2.18, 29.04], [-7.01, -3.36, 28.96], [-7.04, 3.93, 27.73], [-5.19, -3.88, 27.64], [-3.88, -1.77, 26.81], [-8.41, 1.89, 26.88], [-4.43, -3.45, 25.53], [-6.08, -5.24, 25.44], [-7.4, 2.32, 24.93], [-7.1, -3.53, 24.41], [-4.93, 0.12, 36.26], [-7.31, -0.13, 36.32], [-5.97, 2.04, 35.68], [-6.29, -2.02, 35.45], [-6.52, 0.33, 34.17], [-8.14, -1.42, 34.19], [-5.47, -1.65, 33.38], [-9.11, 0.46, 33.29], [-4.93, 0.08, 32.04], [-7.28, -0.09, 32.01], [-5.96, 2.07, 31.2], [-6.3, -1.98, 31.14], [-6.5, 0.32, 29.87], [-8.13, -1.41, 29.83], [-5.49, -1.66, 29.01], [-9.12, 0.47, 28.98], [-4.92, 0.07, 27.71], [-7.28, -0.1, 27.61], [-5.96, 2.04, 26.95], [-6.33, -1.99, 26.75], [-6.32, 0.27, 25.43], [-8.06, -1.5, 25.27], [-5.7, -1.74, 24.28], [-8.95, 0.48, 24.87], [-6.82, -5.63, 36.26], [-3.32, 1.78, 36.32], [-7.85, -3.71, 35.68], [-2.3, -0.1, 35.45], [-2.53, 2.25, 34.17], [-4.15, 0.5, 34.19], [-1.48, 0.26, 33.38], [-5.12, 2.38, 33.29], [-6.81, -5.67, 32.04], [-3.29, 1.83, 32.01], [-7.85, -3.68, 31.2], [-2.31, -0.06, 31.14], [-2.51, 2.24, 29.87], [-4.15, 0.5, 29.83], [-1.49, 0.26, 29.03], [-5.13, 2.39, 29.0], [-6.83, -5.66, 27.71], [-3.3, 1.82, 27.67], [-7.84, -3.7, 26.8], [-2.3, -0.09, 26.82], [-2.57, 2.16, 25.52], [-4.09, 0.39, 25.44], [-1.47, 0.18, 24.7], [-5.13, 2.52, 24.85], [-8.92, -1.8, 36.26], [-5.42, 5.62, 36.32], [-9.96, 0.13, 35.68], [-4.41, 3.73, 35.45], [-4.63, 6.08, 34.17], [-6.25, 4.33, 34.19], [-3.59, 4.1, 33.38], [-3.02, -1.45, 33.29], [-8.92, -1.83, 32.04], [-5.4, 5.66, 32.01], [-9.95, 0.16, 31.2], [-4.42, 3.77, 31.14], [-4.62, 6.07, 29.87], [-6.25, 4.34, 29.83], [-3.58, 4.09, 29.03], [-3.04, -1.44, 28.96], [-8.88, -1.84, 27.71], [-5.4, 5.65, 27.67], [-9.95, 0.14, 26.9], [-4.41, 3.78, 26.87], [-4.58, 6.05, 25.57], [-6.27, 4.44, 25.41], [-3.53, 4.14, 24.74], [-3.16, -1.4, 24.45]], "relaxed_positions_A": [[-7.91, -2.79, 6.88], [-6.5, -1.96, 6.88], [-6.5, -3.5, 7.41], [-7.9, -1.26, 7.42], [-2.15, 3.76, 8.19], [-5.41, -2.39, 8.2], [-6.35, -0.84, 8.17], [-1.74, 1.48, 7.94], [-2.98, 5.3, 8.22], [-0.73, 0.56, 8.3], [-2.77, 2.39, 8.29], [-7.94, -1.08, 9.13], [-6.45, -3.66, 9.13], [-5.83, -6.65, 9.55], [-3.51, 1.91, 9.55], [-6.44, -1.91, 9.62], [-7.95, -2.82, 9.63], [-3.52, 0.2, 10.1], [-5.84, -4.94, 10.1], [-5.05, 0.01, 10.99], [-2.5, 1.41, 10.99], [-3.47, 2.93, 10.99], [-3.87, 5.32, 11.04], [-0.86, 1.5, 11.0], [-2.79, 4.38, 11.0], [-5.77, -1.41, 10.99], [-5.84, -4.93, 11.89], [-3.51, 0.19, 11.9], [-7.94, -2.82, 12.35], [-6.44, -1.91, 12.37], [-3.51, 1.92, 12.41], [-5.83, -6.65, 12.43], [-6.45, -3.64, 12.88], [-7.95, -1.1, 12.89], [-2.11, 3.83, 13.79], [-5.44, -2.41, 13.79], [-6.41, -0.89, 13.79], [-1.78, 1.49, 13.79], [-2.96, 5.34, 13.79], [-0.69, 0.56, 13.79], [-2.85, 2.44, 13.79], [-7.95, -1.1, 14.69], [-6.45, -3.64, 14.7], [-5.83, -6.65, 15.15], [-3.51, 1.92, 15.16], [-6.44, -1.91, 15.21], [-7.94, -2.82, 15.22], [-3.51, 0.19, 15.68], [-5.84, -4.93, 15.68], [-5.04, -0.0, 16.58], [-2.51, 1.42, 16.58], [-3.47, 2.94, 16.58], [-3.89, 5.32, 16.58], [-0.86, 1.51, 16.58], [-2.8, 4.39, 16.58], [-5.78, -1.4, 16.58], [-5.84, -4.93, 17.48], [-3.51, 0.19, 17.49], [-7.94, -2.82, 17.94], [-6.44, -1.91, 17.96], [-3.51, 1.92, 18.01], [-5.83, -6.65, 18.02], [-6.45, -3.64, 18.47], [-7.95, -1.1, 18.48], [-2.12, 3.85, 19.4], [-5.44, -2.42, 19.37], [-6.39, -0.92, 19.4], [-1.79, 1.48, 19.35], [-2.96, 5.34, 19.42], [-0.7, 0.55, 19.35], [-2.85, 2.44, 19.38], [-7.89, -1.12, 20.32], [-6.47, -3.65, 20.25], [-5.85, -6.64, 20.68], [-3.51, 1.92, 20.74], [-6.34, -2.0, 20.88], [-7.9, -2.84, 20.92], [-3.47, 0.18, 21.24], [-5.9, -4.91, 21.2], [-4.88, -0.24, 22.13], [-2.51, 1.4, 22.15], [-3.45, 2.91, 22.17], [-3.89, 5.24, 22.61], [-0.9, 1.53, 22.09], [-2.74, 4.32, 22.28], [-5.35, -1.75, 22.16], [-5.98, -4.85, 23.01], [-3.46, 0.13, 23.1], [-3.49, 1.85, 23.62], [-5.9, -6.58, 23.4], [-2.87, -2.79, 6.88], [-5.67, 5.7, 6.88], [-5.67, 4.17, 7.41], [-2.86, -1.26, 7.42], [-7.19, 3.76, 8.19], [-4.58, 5.27, 8.2], [-1.31, -0.84, 8.17], [-6.78, 1.48, 7.94], [-3.81, -2.36, 8.22], [-5.77, 0.56, 8.3], [-7.81, 2.39, 8.29], [-2.9, -1.08, 9.13], [-5.62, 4.01, 9.13], [-5.0, 1.02, 9.55], [-8.55, 1.91, 9.55], [-5.61, 5.76, 9.62], [-2.91, -2.82, 9.63], [-8.56, 0.2, 10.1], [-5.0, 2.72, 10.1], [-5.88, -7.66, 10.99], [-7.54, 1.41, 10.99], [-4.3, -4.74, 10.99], [-4.7, -2.35, 11.04], [-5.9, 1.5, 11.0], [-3.62, -3.28, 11.0], [-4.94, 6.26, 10.99], [-5.01, 2.73, 11.89], [-8.55, 0.19, 11.9], [-2.9, -2.82, 12.35], [-5.61, 5.76, 12.37], [-8.55, 1.92, 12.41], [-5.0, 1.02, 12.43], [-5.62, 4.02, 12.88], [-2.91, -1.1, 12.89], [-7.15, 3.83, 13.79], [-4.61, 5.25, 13.79], [-1.37, -0.89, 13.79], [-6.82, 1.49, 13.79], [-3.79, -2.33, 13.79], [-5.73, 0.56, 13.79], [-7.89, 2.44, 13.79], [-2.91, -1.1, 14.69], [-5.62, 4.02, 14.7], [-5.0, 1.02, 15.15], [-8.55, 1.92, 15.16], [-5.61, 5.76, 15.21], [-2.9, -2.82, 15.22], [-8.55, 0.19, 15.68], [-5.01, 2.73, 15.68], [-4.21, 7.66, 16.58], [-7.55, 1.42, 16.58], [-4.3, -4.73, 16.58], [-4.72, -2.35, 16.58], [-5.9, 1.51, 16.58], [-3.63, -3.28, 16.58], [-4.95, 6.27, 16.58], [-5.01, 2.73, 17.48], [-8.55, 0.19, 17.49], [-2.9, -2.82, 17.94], [-5.61, 5.76, 17.96], [-8.55, 1.92, 18.01], [-5.0, 1.02, 18.02], [-5.62, 4.02, 18.47], [-2.91, -1.1, 18.48], [-2.95, -3.82, 19.38], [-4.62, 5.24, 19.41], [-1.36, -0.91, 19.37], [-6.82, 1.48, 19.37], [-3.8, -2.32, 19.35], [-5.73, 0.55, 19.37], [-7.89, 2.45, 19.36], [-2.88, -1.07, 20.25], [-5.67, 4.03, 20.31], [-5.0, 0.96, 20.74], [-4.36, -5.68, 20.72], [-5.63, 5.74, 20.83], [-3.01, -2.73, 20.82], [-8.53, 0.19, 21.22], [-5.02, 2.73, 21.25], [0.01, -0.04, 22.07], [-7.56, 1.48, 22.08], [-4.47, -4.49, 22.12], [-3.53, -2.37, 23.42], [-5.91, 1.41, 22.09], [-4.0, -2.93, 22.09], [-4.79, 6.21, 22.06], [-5.02, 2.56, 22.96], [-8.6, 0.35, 22.95], [-4.4, -5.67, 23.4], [-5.12, 0.88, 23.53], [-7.03, 4.05, 36.34], [-5.19, -3.87, 36.4], [-3.85, -1.69, 35.76], [-8.38, 1.92, 35.53], [-4.4, -3.4, 34.25], [-6.02, -5.16, 34.27], [-7.56, 2.28, 33.46], [-6.99, -3.27, 33.37], [-7.02, 4.01, 32.12], [-5.16, -3.82, 32.09], [-3.84, -1.66, 31.28], [-8.39, 1.95, 31.22], [-4.38, -3.41, 29.95], [-6.01, -5.15, 29.91], [-7.56, 2.27, 29.1], [-7.01, -3.26, 29.01], [-7.02, 4.02, 27.77], [-5.17, -3.78, 27.69], [-3.84, -1.67, 26.88], [-8.39, 2.01, 26.92], [-4.37, -3.31, 25.48], [-6.06, -5.1, 25.53], [-7.39, 2.38, 24.95], [-7.12, -3.49, 24.38], [-4.92, 0.22, 36.34], [-7.29, -0.03, 36.4], [-5.96, 2.14, 35.76], [-6.27, -1.92, 35.53], [-6.5, 0.43, 34.25], [-8.12, -1.32, 34.27], [-5.46, -1.56, 33.46], [-9.1, 0.56, 33.37], [-4.91, 0.18, 32.12], [-7.27, 0.01, 32.09], [-5.95, 2.17, 31.28], [-6.29, -1.88, 31.22], [-6.48, 0.42, 29.95], [-8.12, -1.32, 29.91], [-5.48, -1.57, 29.09], [-9.09, 0.57, 29.05], [-4.93, 0.16, 27.77], [-7.26, -0.01, 27.63], [-5.95, 2.11, 26.98], [-6.3, -1.91, 26.77], [-6.26, 0.26, 25.35], [-8.02, -1.41, 25.27], [-5.72, -1.8, 24.11], [-8.95, 0.6, 24.92], [-6.8, -5.53, 36.34], [-3.3, 1.88, 36.4], [-7.84, -3.61, 35.76], [-2.29, -0.0, 35.53], [-2.51, 2.35, 34.25], [-4.13, 0.59, 34.27], [-1.47, 0.36, 33.46], [-5.11, 2.48, 33.37], [-6.8, -5.57, 32.12], [-3.28, 1.92, 32.09], [-7.83, -3.58, 31.28], [-2.3, 0.03, 31.22], [-2.5, 2.34, 29.95], [-4.13, 0.6, 29.91], [-1.47, 0.35, 29.11], [-5.12, 2.48, 29.06], [-6.83, -5.55, 27.78], [-3.29, 1.92, 27.73], [-7.84, -3.59, 26.83], [-2.25, 0.03, 26.9], [-2.55, 2.25, 25.55], [-4.08, 0.51, 25.54], [-1.36, 0.36, 24.83], [-5.12, 2.56, 24.87], [-8.91, -1.7, 36.34], [-5.41, 5.72, 36.4], [-9.94, 0.22, 35.76], [-4.39, 3.83, 35.53], [-4.62, 6.18, 34.25], [-6.24, 4.43, 34.27], [-3.57, 4.19, 33.46], [-3.0, -1.36, 33.37], [-8.9, -1.74, 32.12], [-5.38, 5.76, 32.09], [-9.94, 0.25, 31.28], [-4.4, 3.87, 31.22], [-4.6, 6.17, 29.95], [-6.24, 4.43, 29.91], [-3.58, 4.19, 29.1], [-3.03, -1.35, 29.03], [-8.87, -1.76, 27.77], [-5.38, 5.74, 27.76], [-9.9, 0.25, 26.98], [-4.38, 3.87, 26.91], [-4.54, 6.15, 25.69], [-6.19, 4.49, 25.44], [-3.57, 4.26, 24.73], [-2.89, -1.25, 24.69]], "largest_force_eV_per_A": 0.06}, "notes_on_the_results": {"warnings": ["The slab of B₄C carries a field, by which its levels are put 0.12 eV higher at the interface than in its middle. The values are less sure for that.", "Alone, the slab of B₄C has states deep in its gap, as a face that isn't fully reconstructed does. Its bare levels, the dipole and the work may therefore be far from a real surface's, and so may the line-up where the crystals hardly bond.", "The joined cell has rearranged, moving an atom of B in B₄C by 1.7 Å, and another search could end elsewhere.", "The crystals have begun to react or mix, and the values include that. These atoms have lost at least half of their shortest bonds to their own crystal, and are bonded to the other: 1 B of B₄C (from C to Co)."]}, "run_times": ["structure search with the learned potential PET-MAD and D3 (276 atoms): 1,186 s on 16 vCPUs (AMD EPYC).", "r²SCAN+rVV10 potentials and edges of a bulk crystal in our DFT code (15 atoms): 5 s on 16 vCPUs (AMD EPYC).", "HSE06 band edges of a bulk crystal in our DFT code (15 atoms): 6 s on 16 vCPUs (AMD EPYC).", "r²SCAN+rVV10 relaxation of a slab in our DFT code, 5 runs (96 to 276 atoms): 108 to 1,226 s each on 16 vCPUs (AMD EPYC).", "r²SCAN+rVV10 single point of a slab in our DFT code, 5 runs (96 to 276 atoms): 54 to 423 s each on 16 vCPUs (AMD EPYC, Intel Xeon)."]}